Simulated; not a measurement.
{"formula": "CoSc6Te5", "space_group": "C2/m", "property": "magnetic ground state among collinear orders", "method": {"name": "r²SCAN+rVV10", "program": "dft", "known_error": "On metals of V to Ni other than oxides and halides in our tests, it told rightly whether a magnet has a net moment or is an antiferromagnet in 82 of 96, made strong magnets' net moments 14% too large on average, and gave moments to 13 of 22 that have no magnetic order. Its competing phases and elements may have used any of our builds. Put on one zero, their energies agreed within 0.13 meV per atom in nine of ten, but about one magnetic run in fifty ended in another state."}, "notes": ["The moments are spins alone, and a site's is that within a sphere whose radius is about 0.4 of its atom's shortest bond.", "A label such as Sc1 counts that element's sites, in the structure's order.", "The values with spin–orbit coupling rest on a further run, with no atom moved and the spins started along c. All the others leave it out.", "Plain r²SCAN's moments in the antiferromagnetic metals that we tested were about right where the measured ones are large, but 1 to 2 μB too high where those are about 2 μB or less. Plain r²SCAN also gives moments, small or large, to many metals that have no magnetic order."], "caution": "Some of these results are doubtful; see the notes after them.", "structure": {"cell": {"a": 7.139, "b": 12.402, "c": 7.092, "beta": 109.94}, "sites": [["Co", "2a", 0, 0, 0], ["Sc", "4i", 0.2069, 0, 0.774], ["Sc", "8j", 0.2067, 0.1401, 0.211], ["Te", "2d", 0, 0.5, 0.5], ["Te", "4g", 0, 0.3356, 0], ["Te", "4h", 0, 0.1782, 0.5]], "relaxed_in": "r²SCAN+rVV10", "starting_structure": "a guess, made by putting other elements into another crystal's structure, and relaxing or resizing it with learned potentials"}, "values": {"magnetic_order": "antiferromagnetic", "kind_of_order_is_decided_in_this_method": true, "net_moment_μB_per_formula_unit": 0.0, "site_moments_μB": {"Co": [0.35, -0.35], "Sc1": [0.07, -0.07], "Sc2": [0.09, -0.09]}, "with_spin_orbit": {"sizes_of_spin_moments_μB": {"Co": 0.34}}, "without_it_on_the_same_k_points": {"sizes_of_spin_moments_μB": {"Co": 0.35}}, "list_of_orders": [{"order": "the ground state's order (spins opposed in all of the Co–Co pairs at 7.09 Å and none at 7.14 Å)", "energy_meV_per_magnetic_atom": -14.2}, {"order": "spins opposed in none of the Co–Co pairs at 7.09 Å and 2/3 at 7.14 Å", "energy_meV_per_magnetic_atom": -11.9}, {"order": "spins opposed in all of the Co–Co pairs at 7.09 Å and 2/3 at 7.14 Å", "energy_meV_per_magnetic_atom": -11.7}, {"order": "parallel spins on Co", "energy_meV_per_magnetic_atom": 0}]}, "ground_state": {"method": "r²SCAN+rVV10", "program": "dft", "energy_above_hull_meV_per_atom": 6}, "notes_on_the_results": {"notes": ["By their coarse meshes of k-points, the list's energies can be several meV off.", "Spins are opposed in all of the Co–Co pairs at 7.09 Å and in none at 7.14 Å. The spins form alternating (001) layers, 6.7 Å apart.", "This is the lowest state found from 11 collinear starts. The list's distances and energies, per Co, are from rougher runs with fewer k-points, on the structure relaxed from parallel spins. With the two compared states relaxed and with the full k-points, this state lies 17.9 meV per Co below the state whose large Co spins are parallel. The list leaves out further states, from +2.8 up.", "The ground state's bands, in r²SCAN+rVV10, touch or overlap only slightly, and that functional can close a real gap."]}}